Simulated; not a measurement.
{"material": "Pm-3m LuPd(110) on P3₁21 AlAsO₄(01-12)", "family": "metals on semiconductors and insulators", "design": {"substrate": "AlAsO4", "film": "LuPd", "fit": 1}, "method": "One abrupt interface between two stoichiometric slabs in vacuum, at 0 K, with the film strained to the substrate. Indices are on the axes of each space group's standard setting. Each crystal was relaxed beforehand in r²SCAN+rVV10 in VASP. The learned potential PET-MAD ranked its faces and endings, and with D3 chose the arrangement, and but for magnetic metals and some other magnets set the film's thinning and inner displacements and each slab's far face, which DFT holds as they are. r²SCAN+rVV10 in our DFT code (PAW, 480 eV, dipole correction) relaxed up to 6 Å on each side of the interface, and the same atoms of each slab alone, for up to three pairs of endings. The values are those of the pair with the highest work of separation less the cost of its two cuts, which is the potential's less what the bare slabs gain in DFT. Band edges are those of the unstrained bulk crystals in HSE06, plus any spin–orbit shift from r²SCAN in VASP, lined up by the atoms' potentials in each slab's middle, and followed to the interface along any field there.", "check_against_measurements": {"summary": "The barriers were compared with published measurements on 249 pairs, whatever face was measured and with a pair's two barriers related by its measured gap, and were 0.45 eV off for electrons and 0.53 for holes (root mean square), with the largest misses on wide gaps. Their differences between two substrates under one metal beat predicting none, though for electrons only narrowly without the gaps of over 5 eV, but those between two metals on one substrate didn't: they were 0.44 eV off against 0.38, though 70% of those measured at 0.2 eV or more had the right sign. The works were compared with those of 62 pairs, mostly from liquid drops on ceramics or glass and then raised by 28% (the median by which the solid metals' calculated surface energies exceed their liquids' measured surface tensions), and were 0.76 J/m² too high on average, most of all on nitrides, SiC and diamond, and their differences were worse than predicting none (1.04 against 0.54 J/m²). The dipole is unchecked. Where two metals' barriers were calculated to differ by 0.65 eV or more, the measured difference was typically a third of that, so a ranking of metals is the calculation's, and may not hold in real contacts. The 25 electron barriers that were calculated at 0.6 eV or less, with 1.5 eV or more for holes, were 0.5 eV too low on average. About a fifth of the library was added after this comparison: most of its magnets, ordered alloys and semimetals, every crystal of over 24 atoms, and those with Pr, Nd or a noble gas. Eleven electron barriers with those metals, seven of them Cr's, were then 0.77 eV off, or 0.43 without Cr on BN, which was 2.2 eV too low. Three more were stopped unfinished.", "properties": {"electron barrier": {"bar": "missed, with an error in a change of substrate of 0.63 eV, against a bar of 0.40 and 1.31 for predicting no change", "least_change_taken_as_resolved": "0.65 eV"}, "hole barrier": {"bar": "missed, with an error in a change of substrate of 0.80 eV, against a bar of 0.40 and 1.71 for predicting no change", "least_change_taken_as_resolved": "0.8 eV"}}, "failed": {"a barrier's change between two metals on one substrate": "an error of 0.44 eV, against a bar of 0.40 and 0.38 for predicting no change", "work of separation": "an error in a change of 1.04 J/m², against a bar of 0.45 and 0.54 for predicting no change"}}, "known_limit": "Against measurements of liquid metals on crystals with a gap, this method's works of separation did worse than predicting no change. They are those of ideal, clean faces, and can be many times the measured ones, above all on diamond, SiC and nitrides. Where our DFT code holds a lanthanide's 4f shell in the core, it uses pslibrary's PAW files with an added f projector. That projector was set by agreement with VASP, so a repeat in VASP isn't wholly independent.", "warnings": ["The 4f electrons of Lu are held in the core, as for a trivalent atom, by pslibrary's PAW files with an added f projector that was set by agreement with VASP.", "Nothing tests how far the two crystals would react in time, or whether this interface could be grown. Other faces, endings or oxygen contents can give very different values."], "caution": "Some of these results are doubtful; see the notes after them.", "substrate": {"formula": "AlAsO4", "space_group": "P3_121", "lattice_lengths_A": [4.959, 4.959, 11.207], "face": "(01-12)", "cells_in_the_ending": 1, "outer_planes_before_relaxing": "O₂, AlAsO₂ at 0.9 Å, AlAsO₄ at 1.4 Å, AlAsO₂ at 1.8 Å", "on_the_relaxed_bare_face": "each element's outermost atom lies at a depth of 0.0 Å for O, 1.2 Å for As and 1.6 Å for Al", "hse06_gap_eV": 6.23, "r2scan_rvv10_gap_without_spin_orbit_coupling_eV": 4.91, "spin_orbit_coupling_included": true, "bare_ionisation_energy_eV": 10.84, "bare_electron_affinity_eV": 4.61}, "film": {"formula": "LuPd", "space_group": "Pm-3m", "lattice_lengths_A": [3.395, 3.395, 3.395], "face": "(110)", "cells_in_the_ending": 1, "outer_planes_before_relaxing": "LuPd, LuPd at 2.4 Å", "on_the_relaxed_bare_face": "each element's outermost atom lies at a depth of 0.0 Å for Lu and 0.2 Å for Pd", "note": "The lattice lengths are the unstrained crystal's, and the bare levels the strained film's.", "bare_work_function_eV": 3.51}, "fit": "4 cells of LuPd(110) on 1 of AlAsO₄(01-12), with [1-10] along [2-1-10], in 70.0 Å² and 148 atoms; the film is strained by +4.0% and +3.3% in the plane and −3.7% along its normal", "values": {"electron_barrier_eV": 0.68, "hole_barrier_eV": 5.55, "work_of_separation_J_per_m2": 2.59, "shortest_distance_across_A": 2.15, "interface_dipole_eV": -1.78}, "standard_errors": {}, "definitions": {"electron_barrier_eV": "The substrate's conduction edge less the Fermi level.", "hole_barrier_eV": "The Fermi level less the substrate's valence edge.", "work_of_separation_J_per_m2": "The energy to part the interface into two relaxed slabs, with the film still strained.", "shortest_distance_across_A": "The shortest distance between an atom of the substrate and one of the film.", "interface_dipole_eV": "How far joining raises the film's levels against the substrate's, from where a common vacuum level puts them."}, "search": ["the learned potential PET-MAD, with D3's dispersion, relaxed 32 placings, and has a work of separation of 2.69 J/m² for this one", "AlAsO₄ ends, before relaxing and in one cell of its face, in O₂, AlAsO₂ at 0.9 Å, AlAsO₄ at 1.4 Å, AlAsO₂ at 1.8 Å", "LuPd ends, before relaxing and in one cell of its face, in LuPd, LuPd at 2.4 Å"], "other_endings": [], "bonding": "shortest distance across 2.15 Å (Lu–O, the film's atom first); contacts within 1.17 times their covalent radii and 0.7 Å of both atoms' shortest: Lu–O 11.4 per nm² at 2.15–2.51 Å, Pd–O 1.4 per nm² at 2.36 Å, Pd–Al 2.9 per nm² at 2.53–2.91 Å, Lu–As 1.4 per nm² at 2.82 Å, Lu–Al 1.4 per nm² at 2.99 Å", "structure": {"cell_A": [[4.959, 0.0, 0.0], [0.0, 14.119, 0.0], [0.0, 0.0, 44.8]], "symbols": "O O O O Al As O O Al As O O As Al O O O O O O O O Al As O O Al As O O As Al O O O O O O O O Al As O O Al As O O As Al O O O O O O O O Al As O O Al As O O As Al O O O O O O O O Al As O O Al As O O As Al O O O O O O O O Al As O O Al As O O As Al O O O O Lu Pd Lu Pd Lu Pd Lu Pd Lu Pd Lu Pd Lu Pd Lu Pd Lu Pd Lu Pd Lu Pd Lu Pd Lu Pd Lu Pd Lu Pd Lu Pd Lu Pd Lu Pd Lu Pd Lu Pd", "substrate_atoms": 108, "positions_from_the_learned_potential_A": [[2.09, 3.02, 7.6], [3.46, 9.32, 7.14], [4.76, 0.7, 8.04], [1.51, 7.55, 8.05], [1.63, 11.78, 9.32], [3.17, 4.16, 8.44], [4.28, 5.43, 8.03], [2.53, 13.11, 8.59], [0.73, 2.21, 8.52], [2.61, 8.8, 8.41], [1.95, 4.91, 9.3], [0.01, 12.18, 8.9], [4.09, 13.6, 8.99], [0.78, 6.21, 8.89], [1.78, 10.09, 9.23], [4.28, 3.1, 9.14], [3.57, 8.3, 9.76], [1.46, 1.61, 9.99], [3.97, 13.97, 10.65], [0.97, 6.86, 10.54], [1.8, 12.07, 11.29], [4.24, 5.04, 11.46], [3.61, 8.93, 11.37], [1.12, 1.99, 11.59], [1.93, 3.4, 11.97], [4.55, 10.47, 11.7], [2.82, 13.52, 11.89], [0.22, 6.35, 11.93], [4.49, 2.2, 12.03], [2.07, 9.42, 12.09], [1.11, 10.76, 12.31], [3.6, 3.69, 12.32], [4.24, 7.65, 12.39], [1.72, 0.65, 12.41], [1.24, 5.97, 13.23], [3.72, 13.05, 13.3], [1.24, 11.16, 13.95], [3.72, 4.12, 14.02], [4.2, 9.44, 14.84], [1.76, 2.45, 14.86], [1.12, 6.4, 14.92], [3.59, 13.46, 14.93], [4.44, 0.77, 15.23], [2.0, 7.89, 15.25], [0.24, 10.8, 15.33], [2.73, 3.74, 15.33], [2.0, 13.72, 15.4], [4.44, 6.72, 15.43], [3.59, 8.15, 15.72], [1.12, 1.08, 15.73], [1.76, 5.04, 15.8], [4.2, 12.16, 15.81], [3.72, 3.36, 16.64], [1.24, 10.44, 16.71], [3.72, 8.55, 17.35], [1.24, 1.51, 17.43], [1.72, 6.83, 18.25], [4.24, 13.95, 18.27], [3.6, 3.79, 18.33], [1.11, 10.84, 18.34], [1.96, 12.27, 18.64], [4.48, 5.27, 18.66], [2.72, 8.19, 18.74], [0.25, 1.13, 18.74], [4.48, 11.1, 18.81], [1.96, 4.1, 18.84], [1.11, 5.53, 19.13], [3.6, 12.59, 19.14], [4.24, 2.42, 19.21], [1.72, 9.55, 19.22], [1.24, 0.75, 20.04], [3.72, 7.83, 20.12], [1.24, 5.94, 20.76], [3.72, 13.02, 20.84], [4.29, 4.22, 21.9], [1.65, 11.35, 21.57], [1.17, 1.2, 21.73], [3.55, 8.23, 21.73], [4.37, 9.66, 22.07], [2.06, 2.66, 22.19], [0.29, 5.65, 22.17], [2.65, 12.61, 22.05], [1.98, 8.49, 22.26], [4.49, 1.47, 22.28], [3.66, 2.87, 22.65], [1.06, 9.98, 22.46], [1.77, 13.92, 22.61], [4.19, 6.97, 22.64], [3.52, 12.08, 23.4], [1.48, 5.5, 23.53], [3.75, 3.16, 24.32], [1.07, 10.5, 24.19], [1.64, 1.38, 25.05], [4.27, 8.63, 25.18], [3.45, 12.67, 25.01], [1.17, 5.7, 25.14], [2.0, 6.99, 25.96], [4.47, 14.04, 25.25], [2.59, 2.74, 25.54], [0.17, 10.03, 25.51], [4.5, 5.87, 25.44], [1.98, 12.86, 26.0], [0.89, 0.28, 26.17], [3.8, 7.29, 26.28], [4.03, 11.26, 26.01], [1.71, 4.31, 25.99], [1.28, 9.84, 26.8], [3.0, 2.53, 27.24], [2.11, 4.28, 37.66], [4.58, 6.05, 37.45], [4.59, 4.28, 35.32], [2.11, 6.05, 35.43], [2.11, 4.28, 33.05], [4.59, 6.05, 33.05], [4.56, 4.31, 30.77], [1.93, 6.1, 30.62], [2.15, 4.29, 28.26], [4.28, 6.22, 28.62], [2.11, 7.81, 37.66], [4.58, 9.58, 37.45], [4.59, 7.81, 35.32], [2.11, 9.58, 35.43], [2.11, 7.81, 33.05], [4.59, 9.58, 33.05], [4.43, 7.79, 30.84], [2.01, 9.57, 30.69], [1.58, 7.94, 28.16], [3.99, 9.15, 28.59], [2.11, 11.34, 37.66], [4.58, 13.11, 37.45], [4.59, 11.34, 35.32], [2.11, 13.11, 35.43], [2.11, 11.34, 33.05], [4.59, 13.11, 33.05], [4.61, 11.27, 30.59], [2.19, 12.95, 30.58], [2.37, 11.48, 27.79], [4.8, 13.24, 28.69], [2.11, 0.75, 37.66], [4.58, 2.52, 37.45], [4.59, 0.75, 35.32], [2.11, 2.52, 35.43], [2.11, 0.75, 33.05], [4.59, 2.52, 33.05], [4.68, 0.71, 30.87], [2.04, 2.61, 30.74], [2.34, 0.91, 28.54], [4.84, 2.51, 28.77]], "relaxed_positions_A": [[2.09, 3.02, 7.6], [3.46, 9.32, 7.14], [4.76, 0.7, 8.04], [1.51, 7.55, 8.05], [1.63, 11.78, 9.32], [3.17, 4.16, 8.44], [4.28, 5.43, 8.03], [2.53, 13.11, 8.59], [0.73, 2.21, 8.52], [2.61, 8.8, 8.41], [1.95, 4.91, 9.3], [0.01, 12.18, 8.9], [4.09, 13.6, 8.99], [0.78, 6.21, 8.89], [1.78, 10.09, 9.23], [4.28, 3.1, 9.14], [3.57, 8.3, 9.76], [1.46, 1.61, 9.99], [3.97, 13.97, 10.65], [0.97, 6.86, 10.54], [1.8, 12.07, 11.29], [4.24, 5.04, 11.46], [3.61, 8.93, 11.37], [1.12, 1.99, 11.59], [1.93, 3.4, 11.97], [4.55, 10.47, 11.7], [2.82, 13.52, 11.89], [0.22, 6.35, 11.93], [4.49, 2.2, 12.03], [2.07, 9.42, 12.09], [1.11, 10.76, 12.31], [3.6, 3.69, 12.32], [4.24, 7.65, 12.39], [1.72, 0.65, 12.41], [1.24, 5.97, 13.23], [3.72, 13.05, 13.3], [1.24, 11.16, 13.95], [3.72, 4.12, 14.02], [4.2, 9.44, 14.84], [1.76, 2.45, 14.86], [1.12, 6.4, 14.92], [3.59, 13.46, 14.93], [4.44, 0.77, 15.23], [2.0, 7.89, 15.25], [0.24, 10.8, 15.33], [2.73, 3.74, 15.33], [2.0, 13.72, 15.4], [4.44, 6.72, 15.43], [3.59, 8.15, 15.72], [1.12, 1.08, 15.73], [1.76, 5.04, 15.8], [4.2, 12.16, 15.81], [3.72, 3.36, 16.64], [1.24, 10.44, 16.71], [3.72, 8.55, 17.35], [1.24, 1.51, 17.43], [1.72, 6.83, 18.25], [4.24, 13.95, 18.27], [3.6, 3.79, 18.33], [1.11, 10.84, 18.34], [1.96, 12.27, 18.64], [4.48, 5.27, 18.66], [2.72, 8.19, 18.74], [0.25, 1.13, 18.74], [4.48, 11.1, 18.81], [1.96, 4.1, 18.84], [1.11, 5.53, 19.13], [3.6, 12.59, 19.14], [4.24, 2.42, 19.21], [1.72, 9.55, 19.22], [1.24, 0.75, 20.04], [3.72, 7.83, 20.12], [1.24, 5.94, 20.76], [3.72, 13.02, 20.84], [4.31, 4.23, 21.9], [1.69, 11.34, 21.59], [1.18, 1.2, 21.75], [3.58, 8.24, 21.74], [4.41, 9.67, 22.0], [2.08, 2.67, 22.13], [0.32, 5.64, 22.21], [2.68, 12.6, 22.08], [2.01, 8.51, 22.25], [4.49, 1.5, 22.25], [3.66, 2.89, 22.66], [1.08, 9.99, 22.52], [1.76, 13.91, 22.58], [4.22, 6.97, 22.62], [3.56, 12.1, 23.41], [1.52, 5.49, 23.53], [3.75, 3.16, 24.32], [1.06, 10.49, 24.21], [1.66, 1.39, 24.97], [4.35, 8.59, 25.21], [3.5, 12.65, 25.06], [1.22, 5.72, 25.16], [2.06, 7.01, 25.94], [4.52, 14.02, 25.23], [2.59, 2.73, 25.56], [0.21, 10.0, 25.57], [4.54, 5.89, 25.38], [2.0, 12.85, 25.97], [0.95, 0.28, 26.14], [3.87, 7.26, 26.34], [4.05, 11.23, 26.01], [1.76, 4.31, 25.98], [1.37, 9.84, 26.81], [2.95, 2.49, 27.25], [2.08, 4.3, 37.61], [4.56, 6.06, 37.4], [4.56, 4.29, 35.27], [2.08, 6.06, 35.38], [2.09, 4.29, 33.0], [4.57, 6.06, 33.0], [4.54, 4.31, 30.72], [1.91, 6.11, 30.59], [2.1, 4.27, 28.25], [4.34, 6.21, 28.6], [2.08, 7.83, 37.61], [4.56, 9.59, 37.4], [4.56, 7.82, 35.27], [2.08, 9.59, 35.38], [2.09, 7.82, 33.0], [4.57, 9.59, 33.0], [4.4, 7.8, 30.77], [2.02, 9.62, 30.62], [1.64, 7.96, 28.21], [4.03, 9.17, 28.54], [2.08, 11.36, 37.61], [4.56, 13.12, 37.4], [4.56, 11.35, 35.27], [2.08, 13.12, 35.38], [2.09, 11.35, 33.0], [4.57, 13.12, 33.0], [4.59, 11.3, 30.58], [2.15, 12.94, 30.58], [2.37, 11.52, 27.85], [4.75, 13.25, 28.68], [2.08, 0.77, 37.61], [4.56, 2.53, 37.4], [4.56, 0.76, 35.27], [2.08, 2.53, 35.38], [2.09, 0.76, 33.0], [4.57, 2.53, 33.0], [4.64, 0.74, 30.82], [1.97, 2.63, 30.74], [2.27, 0.92, 28.55], [4.81, 2.56, 28.7]], "largest_force_eV_per_A": 0.051}, "notes_on_the_results": {"warnings": ["Alone, the slab of AlAsO₄ has states deep in its gap, as a face that isn't fully reconstructed does. Its bare levels, the dipole and the work may therefore be far from a real surface's, and so may the line-up where the crystals hardly bond.", "Alone, the slab of AlAsO₄ has rearranged, moving an atom of O by 2.1 Å. Its bare levels are that slab's, and the work is measured against it."]}, "run_times": ["structure search with the learned potential PET-MAD and D3 (148 atoms): 586 s on 16 vCPUs (AMD EPYC).", "r²SCAN+rVV10 potentials and edges of a bulk crystal in our DFT code (18 atoms): 13 s on 16 vCPUs (Intel Xeon).", "HSE06 band edges of a bulk crystal in our DFT code (18 atoms): 14 s on 16 vCPUs (AMD EPYC).", "r²SCAN+rVV10 relaxation of a slab in our DFT code, 2 runs (40 to 148 atoms): 112 to 2,645 s each on 16 vCPUs (AMD EPYC).", "r²SCAN+rVV10 single point of a slab in our DFT code, 2 runs (40 to 148 atoms): 129 to 1,160 s each on 16 vCPUs (AMD EPYC).", "r²SCAN+rVV10 relaxation of a slab in our DFT code (108 atoms): 146 s on 16 vCPUs (AMD EPYC).", "r²SCAN+rVV10 single point of a slab in our DFT code (108 atoms): 87 s on 16 vCPUs (AMD EPYC)."]}